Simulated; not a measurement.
{"formula": "LaMgCuP2", "space_group": "P3m1", "property": "Seebeck coefficient against doping and temperature", "of": {"carriers": "electrons"}, "method": {"name": "Boltzmann equation at a constant relaxation time, on HSE06's bands with spin–orbit coupling, as our own script fitted them to its levels and r²SCAN's", "program": "The DFT code and BoltzTraP2 26.3.1", "known_error": "In our tests on 16 doped crystals with gaps under 1 eV in r²SCAN, it missed 66 measured coefficients by 20 μV/K in the median, and nine in ten by under 70."}, "notes": ["BoltzTraP2 interpolated the bands from 465 k-points that symmetry leaves distinct, and misses further points near the edges by about 1 meV.", "Each mass is that of one parabolic band with as many electrons and the same conductivity or Seebeck coefficient. Those are of the electrons alone, and count the undoped crystal's own among them.", "The values without an axis are for grains of all orientations side by side.", "While one sign of carrier conducts, the coefficient depends on how the relaxation time changes with energy, and not on its length. The second set of values has scattering in proportion to the density of states, which in doped crystals missed measurements by more, nearly always falling short, and sometimes had the wrong sign.", "Doping only moves the Fermi level in the static crystal's bands, which is crude at 10²¹ per cm³. Phonon drag and polarons are left out, and whether the crystal can be so doped or so heated isn't calculated."], "caution": "Some of these results are doubtful; see the notes after them.", "values": {"net_doping_per_cm3": [1e+18, 1e+19, 1e+20, 1e+21], "seebeck_coefficient_microvolt_per_K": {"300 K": [-542, -346, -163, -63], "600 K": [-648, -450, -259, -110], "900 K": [-618, -512, -319, -146]}, "seebeck_coefficient_with_scattering_by_density_of_states_microvolt_per_K": {"300 K": [-487, -291, -114, -27], "600 K": [-579, -381, -191, -65], "900 K": [-464, -441, -250, -101]}, "seebeck_coefficient_by_axis_microvolt_per_K": {"a": {"300 K": [-547, -351, -169, -70], "600 K": [-659, -461, -270, -118], "900 K": [-636, -524, -330, -153]}, "c": {"300 K": [-529, -332, -146, -24], "600 K": [-608, -410, -217, -58], "900 K": [-532, -458, -264, -91]}}, "conductivity_over_relaxation_time_1e18_per_ohm_m_s": {"300 K": [0.051, 0.51, 4.9, 41], "600 K": [0.046, 0.46, 4.5, 40], "900 K": [0.047, 0.43, 4.2, 39]}, "conductivity_over_relaxation_time_by_axis_1e18_per_ohm_m_s": {"a": {"300 K": [0.056, 0.56, 5.5, 53], "600 K": [0.054, 0.54, 5.4, 52], "900 K": [0.058, 0.53, 5.2, 51]}, "c": {"300 K": [0.041, 0.4, 3.7, 17], "600 K": [0.03, 0.3, 2.8, 15], "900 K": [0.025, 0.22, 2.1, 14]}}, "undoped_seebeck_coefficient_microvolt_per_K": {"600 K": 49, "900 K": 27}, "undoped_seebeck_coefficient_with_scattering_by_density_of_states_microvolt_per_K": {"600 K": 439, "900 K": 289}, "undoped_seebeck_coefficient_by_axis_microvolt_per_K": {"a": {"600 K": 33, "900 K": -18}, "c": {"600 K": 102, "900 K": 192}}, "undoped_conductivity_over_relaxation_time_1e18_per_ohm_m_s": {"600 K": 0.0004, "900 K": 0.022}, "undoped_conductivity_over_relaxation_time_by_axis_1e18_per_ohm_m_s": {"a": {"600 K": 0.00046, "900 K": 0.026}, "c": {"600 K": 0.00027, "900 K": 0.014}}, "undoped_carriers_of_each_sign_per_cm3": {"600 K": 4000000000000000.0, "900 K": 2.4e+17}, "fermi_level_above_the_conduction_band_bottom_eV": {"300 K": [-0.1, -0.04, 0.04, 0.2], "600 K": [-0.26, -0.14, -0.01, 0.19], "900 K": [-0.44, -0.26, -0.08, 0.16]}, "conductivity_mass_in_electron_masses": {"300 K": [0.55, 0.56, 0.58, 0.69], "600 K": [0.61, 0.61, 0.63, 0.71], "900 K": [0.66, 0.66, 0.67, 0.73]}, "seebeck_mass_in_electron_masses": {"300 K": [1.5, 1.5, 1.5, 2.2], "600 K": [1.7, 1.7, 1.7, 2.0], "900 K": [1.8, 1.8, 1.8, 2.0]}, "highest_power_factor_over_relaxation_time_1e10_W_per_m_K2_s": {"300 K": 16, "600 K": 49, "900 K": 82}, "doping_at_that_power_factor_per_cm3": {"300 K": 1e+21, "600 K": 9e+20, "900 K": 1e+21}, "seebeck_coefficient_at_that_power_factor_microvolt_per_K": {"300 K": -63, "600 K": -116, "900 K": -146}, "with_a_coefficient_of_at_least_100_microvolt_per_K": {"highest_power_factor_over_relaxation_time_1e10_W_per_m_K2_s": {"300 K": 14}, "doping_at_that_power_factor_per_cm3": {"300 K": 3e+20}, "seebeck_coefficient_at_that_power_factor_microvolt_per_K": {"300 K": -104}}, "gap_of_these_bands_eV": 1.03}, "structure": {"cell": {"a": 4.147, "c": 6.924}, "sites": [["La", "1a", 0, 0, 0], ["Mg", "1b", "1/3", "2/3", 0.4027], ["Cu", "1c", "2/3", "1/3", 0.6588], ["P", "1b", "1/3", "2/3", 0.7597], ["P", "1c", "2/3", "1/3", 0.2787]], "relaxed_in": "r²SCAN", "starting_structure": "a guess, made by putting other elements into another crystal's structure, and relaxing or resizing it with learned potentials"}, "ground_state": {"method": "r²SCAN", "program": "dft", "energy_above_hull_meV_per_atom": 0, "magnetic_order": "none"}, "notes_on_the_results": {"notes": ["The bands are r²SCAN's, corrected by a fit to HSE06's own levels at 59 k-points. Near the edges the fit misses a point that is left out of it by about 5 meV, on average.", "The bands have a gap of 1.03 eV, against a gap of 0.71 eV in r²SCAN with spin–orbit coupling. HSE06 places f bands only roughly, so these results would be unreliable if the narrow f bands of La lay near a band edge, which this calculation doesn't tell.", "Within 0.3 eV of their bottom, the conduction bands have minima at L (3 valleys). Valleys with a barrier of under 15 meV between them count as one.", "The undoped crystal's own electrons and holes change the coefficient by 10 μV/K or more up to 10¹⁸ per cm³ at 900 K, and the second set's often at heavier doping and lower temperature too. Those values hang on the gap, and on giving electrons and holes the same relaxation time.", "The undoped values hang on the gap, and the coefficient above all on the assumption that electrons and holes have the same relaxation time. At 600 K they hold only for a perfect crystal, since a real one's defects can outnumber so few carriers. At 300 K the gap is too wide for the sums to give them.", "The highest power factor is sought among the dopings of 10¹⁷ to 10²¹ per cm³ that give the coefficient the carriers' own sign, and leave the Fermi level within 0.5 eV of the gap. At 300 and 900 K it is still rising at one of those limits. At 300 K its coefficient is under 100 μV/K in size, so the carriers' own conduction of heat would leave a poor thermoelectric.", "The remaining notes are on the crystal's structure and ground state.", "At its size, the gap in r²SCAN is typically 20 to 40% too narrow, by our tests, and can be under half the real one."]}, "run_times": {"this_property": ["r²SCAN+SOC single point with band energies, 3 runs (5 atoms, 240 k-points): from 7 s (bands at 54 k-points) to 52 s (bands at 234 k-points) on 16 vCPUs, summing to 76 s.", "r²SCAN+SOC single point with band energies, 3 runs (5 atoms, 240 k-points): from 14 s (bands at 3 k-points) to 27 s (bands at 31 k-points) on 4 vCPUs (Intel Xeon), summing to 62 s.", "Gaussian-process model of a hybrid's correction to the bands, 3 runs: 2 s each on 4 vCPUs (AMD EPYC), summing to 6 s.", "HSE06+SOC single point with band energies, 2 runs (5 atoms, 75 k-points, light settings): 63 s (bands at 27 k-points) and 2.3 min (bands at 20 k-points) on 16 vCPUs.", "BoltzTraP2, band interpolation and Boltzmann transport (5 atoms, 8 bands, 465 irreducible k-points): 5 s on 4 vCPUs (AMD EPYC).", "BoltzTraP2, band interpolation and search for valleys (5 atoms, 8 bands, 465 irreducible k-points): 4 s on 4 vCPUs (AMD EPYC).", "Together these used 79 vCPU-minutes."]}}